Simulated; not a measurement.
{"formula": "AgPSe3F6", "space_group": "C2/m", "property": "infrared spectrum", "method": {"name": "r²SCAN+rVV10, from the harmonic vibrations at Γ and the Born charges, with the response to a field in r²SCAN", "program": "dft", "known_error": "In our tests of r²SCAN on 200 measured infrared and Raman lines of 41 crystals, half of the frequencies were within 1.6% and nine in ten within 7%, soft ones worst, but no intensity was compared with a measurement."}, "notes": ["By symmetry, the optical modes are 15Ag + 15Bg, seen in Raman spectra alone; and 15Au + 18Bu, seen in infrared spectra alone.", "Only a few kinds of bond are examined in naming a mode's motion, so it may also stretch others.", "The lines are at their harmonic, transverse frequencies. Stability away from Γ wasn't calculated. Intensities are areas, averaged over directions and for a mole of the formula as it's written. A relative one has the largest as 100, and is null where symmetry forbids the line. Brackets give the direction of the field that is absorbed. Only the main shares of the kinetic energy are given.", "The remaining notes are on the crystal's structure and ground state.", "r²SCAN+rVV10 puts Cu's and Ag's filled d levels too high, so such a compound's gap is typically 1 to 2 eV too narrow, and can close."], "caution": "Some of these results are doubtful; see the notes after them.", "structure": {"cell": {"a": 9.12, "b": 14.972, "c": 5.209, "beta": 92.09}, "sites": [["Ag", "2a", 0, 0, 0], ["Ag", "2d", 0, 0.5, 0.5], ["P", "4g", 0, 0.3265, 0], ["Se", "4i", 0.2245, 0, 0.6209], ["Se", "8j", 0.1118, 0.1215, 0.3958], ["F", "8j", 0.0899, 0.3288, 0.2727], ["F", "8j", 0.1073, 0.2513, 0.8945], ["F", "8j", 0.1088, 0.4046, 0.8962]], "relaxed_in": "r²SCAN+rVV10", "starting_structure": "a guess, made by putting other elements into another crystal's structure, and relaxing or resizing it with learned potentials"}, "values": {"infrared_active_lines": 33, "strongest_line_cm-1": 806, "its_intensity_km_per_mol": 1053, "total_intensity_km_per_mol": 3488, "highest_polar_longitudinal_frequency_cm-1": 868, "lines": [{"frequency_cm-1": 29, "symmetry": "Au (∥ b)", "relative_intensity": 0, "raman_active": false, "kinetic_energy": "Ag 91%"}, {"frequency_cm-1": 33, "symmetry": "Bg", "relative_intensity": null, "raman_active": true, "kinetic_energy": "F 85%", "motion": "turns PF₆ groups"}, {"frequency_cm-1": 35, "symmetry": "Bu (⊥ b)", "relative_intensity": 1, "raman_active": false, "kinetic_energy": "Ag 58%, F 31%"}, {"frequency_cm-1": 41, "symmetry": "Bu (⊥ b)", "relative_intensity": 0, "raman_active": false, "kinetic_energy": "Ag 76%"}, {"frequency_cm-1": 44, "symmetry": "Au (∥ b)", "relative_intensity": 0, "raman_active": false, "kinetic_energy": "Ag 66%, Se 18%, F 16%"}, {"frequency_cm-1": 45, "symmetry": "Bg", "relative_intensity": null, "raman_active": true, "kinetic_energy": "F 47%, Se 43%"}, {"frequency_cm-1": 55, "symmetry": "Bu (⊥ b)", "relative_intensity": 0, "raman_active": false, "kinetic_energy": "F 49%, Ag 23%, Se 22%"}, {"frequency_cm-1": 60, "symmetry": "Bg", "relative_intensity": null, "raman_active": true, "kinetic_energy": "Se 64%, F 32%"}, {"frequency_cm-1": 64, "symmetry": "Bg", "relative_intensity": null, "raman_active": true, "kinetic_energy": "Se 67%, F 29%"}, {"frequency_cm-1": 65, "symmetry": "Bu (⊥ b)", "relative_intensity": 0, "raman_active": false, "kinetic_energy": "F 80%, Ag 16%", "motion": "turns PF₆ groups"}, {"frequency_cm-1": 72, "symmetry": "Bu (⊥ b)", "relative_intensity": 2, "raman_active": false, "kinetic_energy": "F 75%"}, {"frequency_cm-1": 73, "symmetry": "Bg", "relative_intensity": null, "raman_active": true, "kinetic_energy": "F 71%, Se 17%", "motion": "shifts PF₆ groups"}, {"frequency_cm-1": 76, "symmetry": "Au (∥ b)", "relative_intensity": 0, "raman_active": false, "kinetic_energy": "F 80%", "motion": "turns PF₆ groups"}, {"frequency_cm-1": 78, "symmetry": "Ag", "relative_intensity": null, "raman_active": true, "kinetic_energy": "Se 74%, F 20%"}, {"frequency_cm-1": 83, "symmetry": "Ag", "relative_intensity": null, "raman_active": true, "kinetic_energy": "F 67%, Se 24%"}, {"frequency_cm-1": 88, "symmetry": "Au (∥ b)", "relative_intensity": 5, "raman_active": false, "kinetic_energy": "F 54%, Se 22%", "motion": "shifts PF₆ groups"}, {"frequency_cm-1": 88, "symmetry": "Bu (⊥ b)", "relative_intensity": 3, "raman_active": false, "kinetic_energy": "F 54%, Ag 26%"}, {"frequency_cm-1": 89, "symmetry": "Ag", "relative_intensity": null, "raman_active": true, "kinetic_energy": "F 86%", "motion": "turns PF₆ groups"}, {"frequency_cm-1": 98, "symmetry": "Bg", "relative_intensity": null, "raman_active": true, "kinetic_energy": "F 87%"}, {"frequency_cm-1": 106, "symmetry": "Bu (⊥ b)", "relative_intensity": 0, "raman_active": false, "kinetic_energy": "Se 53%, Ag 41%"}, {"frequency_cm-1": 114, "symmetry": "Bg", "relative_intensity": null, "raman_active": true, "kinetic_energy": "Se 93%"}, {"frequency_cm-1": 115, "symmetry": "Au (∥ b)", "relative_intensity": 0, "raman_active": false, "kinetic_energy": "Se 98%"}, {"frequency_cm-1": 119, "symmetry": "Bu (⊥ b)", "relative_intensity": 0, "raman_active": false, "kinetic_energy": "Ag 72%, Se 25%"}, {"frequency_cm-1": 132, "symmetry": "Ag", "relative_intensity": null, "raman_active": true, "kinetic_energy": "Se 93%"}, {"frequency_cm-1": 141, "symmetry": "Bu (⊥ b)", "relative_intensity": 0, "raman_active": false, "kinetic_energy": "Se 78%, Ag 20%"}, {"frequency_cm-1": 180, "symmetry": "Ag", "relative_intensity": null, "raman_active": true, "kinetic_energy": "Se 100%"}, {"frequency_cm-1": 198, "symmetry": "Bu (⊥ b)", "relative_intensity": 0, "raman_active": false, "kinetic_energy": "Se 86%"}, {"frequency_cm-1": 213, "symmetry": "Au (∥ b)", "relative_intensity": 0, "raman_active": false, "kinetic_energy": "Se 100%", "motion": "stretches Se–Se"}, {"frequency_cm-1": 246, "symmetry": "Ag", "relative_intensity": null, "raman_active": true, "kinetic_energy": "Se 100%", "motion": "stretches Se–Se"}, {"frequency_cm-1": 255, "symmetry": "Bu (⊥ b)", "relative_intensity": 0, "raman_active": false, "kinetic_energy": "Se 99%", "motion": "stretches Se–Se"}, {"frequency_cm-1": 255, "symmetry": "Bg", "relative_intensity": null, "raman_active": true, "kinetic_energy": "Se 100%", "motion": "stretches Se–Se"}, {"frequency_cm-1": 269, "symmetry": "Au (∥ b)", "relative_intensity": 0, "raman_active": false, "kinetic_energy": "Se 100%", "motion": "stretches Se–Se"}, {"frequency_cm-1": 273, "symmetry": "Ag", "relative_intensity": null, "raman_active": true, "kinetic_energy": "Se 100%", "motion": "stretches Se–Se"}, {"frequency_cm-1": 298, "symmetry": "Bg", "relative_intensity": null, "raman_active": true, "kinetic_energy": "F 100%", "motion": "bends PF₆ groups"}, {"frequency_cm-1": 300, "symmetry": "Bu (⊥ b)", "relative_intensity": 0, "raman_active": false, "kinetic_energy": "F 100%", "motion": "bends PF₆ groups"}, {"frequency_cm-1": 308, "symmetry": "Au (∥ b)", "relative_intensity": 0, "raman_active": false, "kinetic_energy": "F 100%", "motion": "bends PF₆ groups"}, {"frequency_cm-1": 310, "symmetry": "Au (∥ b)", "relative_intensity": 0, "raman_active": false, "kinetic_energy": "F 100%", "motion": "bends PF₆ groups"}, {"frequency_cm-1": 312, "symmetry": "Ag", "relative_intensity": null, "raman_active": true, "kinetic_energy": "F 100%", "motion": "bends PF₆ groups"}, {"frequency_cm-1": 317, "symmetry": "Ag", "relative_intensity": null, "raman_active": true, "kinetic_energy": "F 100%", "motion": "bends PF₆ groups"}, {"frequency_cm-1": 458, "symmetry": "Au (∥ b)", "relative_intensity": 0, "raman_active": false, "kinetic_energy": "F 100%", "motion": "bends PF₆ groups"}, {"frequency_cm-1": 460, "symmetry": "Ag", "relative_intensity": null, "raman_active": true, "kinetic_energy": "F 100%", "motion": "bends PF₆ groups"}, {"frequency_cm-1": 464, "symmetry": "Au (∥ b)", "relative_intensity": 0, "raman_active": false, "kinetic_energy": "F 100%", "motion": "bends PF₆ groups"}, {"frequency_cm-1": 466, "symmetry": "Ag", "relative_intensity": null, "raman_active": true, "kinetic_energy": "F 100%", "motion": "bends PF₆ groups"}, {"frequency_cm-1": 467, "symmetry": "Bu (⊥ b)", "relative_intensity": 0, "raman_active": false, "kinetic_energy": "F 100%", "motion": "bends PF₆ groups"}, {"frequency_cm-1": 469, "symmetry": "Bg", "relative_intensity": null, "raman_active": true, "kinetic_energy": "F 100%", "motion": "bends PF₆ groups"}, {"frequency_cm-1": 533, "symmetry": "Bg", "relative_intensity": null, "raman_active": true, "kinetic_energy": "F 89%", "motion": "stretches P–F antisymmetrically"}, {"frequency_cm-1": 540, "symmetry": "Bu (⊥ b)", "relative_intensity": 13, "raman_active": false, "kinetic_energy": "F 79%, P 21%", "motion": "bends PF₆ groups"}, {"frequency_cm-1": 541, "symmetry": "Bg", "relative_intensity": null, "raman_active": true, "kinetic_energy": "F 81%, P 19%", "motion": "bends PF₆ groups"}, {"frequency_cm-1": 543, "symmetry": "Bu (⊥ b)", "relative_intensity": 9, "raman_active": false, "kinetic_energy": "F 81%, P 19%", "motion": "bends PF₆ groups"}, {"frequency_cm-1": 545, "symmetry": "Au (∥ b)", "relative_intensity": 13, "raman_active": false, "kinetic_energy": "F 82%, P 18%", "motion": "bends PF₆ groups"}, {"frequency_cm-1": 547, "symmetry": "Bu (⊥ b)", "relative_intensity": 4, "raman_active": false, "kinetic_energy": "F 99%", "motion": "stretches P–F antisymmetrically"}, {"frequency_cm-1": 548, "symmetry": "Ag", "relative_intensity": null, "raman_active": true, "kinetic_energy": "F 87%", "motion": "bends PF₆ groups"}, {"frequency_cm-1": 549, "symmetry": "Bg", "relative_intensity": null, "raman_active": true, "kinetic_energy": "F 90%", "motion": "bends PF₆ groups"}, {"frequency_cm-1": 552, "symmetry": "Au (∥ b)", "relative_intensity": 2, "raman_active": false, "kinetic_energy": "F 97%", "motion": "stretches P–F antisymmetrically"}, {"frequency_cm-1": 559, "symmetry": "Ag", "relative_intensity": null, "raman_active": true, "kinetic_energy": "F 94%", "motion": "stretches P–F antisymmetrically"}, {"frequency_cm-1": 717, "symmetry": "Au (∥ b)", "relative_intensity": 10, "raman_active": false, "kinetic_energy": "F 95%", "motion": "stretches P–F"}, {"frequency_cm-1": 721, "symmetry": "Ag", "relative_intensity": null, "raman_active": true, "kinetic_energy": "F 97%", "motion": "stretches P–F symmetrically"}, {"frequency_cm-1": 803, "symmetry": "Bu (⊥ b)", "relative_intensity": 82, "raman_active": false, "kinetic_energy": "P 58%, F 42%", "motion": "stretches P–F antisymmetrically"}, {"frequency_cm-1": 803, "symmetry": "Bg", "relative_intensity": null, "raman_active": true, "kinetic_energy": "P 58%, F 42%", "motion": "stretches P–F antisymmetrically"}, {"frequency_cm-1": 806, "symmetry": "Au (∥ b)", "relative_intensity": 100, "raman_active": false, "kinetic_energy": "P 54%, F 46%", "motion": "stretches P–F antisymmetrically"}, {"frequency_cm-1": 808, "symmetry": "Bu (⊥ b)", "relative_intensity": 82, "raman_active": false, "kinetic_energy": "P 59%, F 41%", "motion": "stretches P–F antisymmetrically"}, {"frequency_cm-1": 828, "symmetry": "Ag", "relative_intensity": null, "raman_active": true, "kinetic_energy": "P 58%, F 42%", "motion": "stretches P–F antisymmetrically"}, {"frequency_cm-1": 830, "symmetry": "Bg", "relative_intensity": null, "raman_active": true, "kinetic_energy": "P 60%, F 40%", "motion": "stretches P–F antisymmetrically"}]}, "ground_state": {"method": "r²SCAN+rVV10", "program": "dft", "energy_above_hull_meV_per_atom": 0, "magnetic_order": "none"}, "notes_on_the_results": {"notes": ["The second strongest line, at 808 cm⁻¹, is 82% as strong as the strongest, so a small error could make them change places.", "The Born charges, as means over directions and each element's atoms, are 1.06 for Ag, 4.73 for P, 0.29 for Se and −1.11 for F. A line's dipole needn't follow from the mean Born charges, since their principal values run from 0.50 to 1.89 for Ag, from −0.05 to 0.55 for Se and from −1.90 to −0.69 for F."]}, "run_times": {"this_property": ["r²SCAN+rVV10 finite-difference Γ-point phonons with their ground state (22 atoms, 45 k-points): 4.8 min on 16 vCPUs (Intel Xeon).", "r²SCAN DFPT permittivity and Born charges with their ground state (22 atoms, 45 k-points, further k-points of its own for the field's response): 61 s on 16 vCPUs (AMD EPYC).", "Together these used 93 vCPU-minutes."]}}